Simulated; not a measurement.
{"property": "how strain changes a point defect's energies", "host": "polar Hf0.5Zr0.5O2 with its cations ordered", "formula": "HfZrO4", "defect": "Sc on a site of Hf paired with Y on a site of Zr", "symbol": "Sc_Hf–Y_Zr", "method": "Plane-wave PAW DFT, in a supercell of 144 sites with one k-point away from Γ, Gaussian smearing of 0.01 eV and no symmetry, at 0 K and without vibrations, dispersion or spin–orbit coupling. Each charge starts from its own lowest site, structure and spin, which a search of many sites, rebonded shapes and random moves had found in r²SCAN and HSE06, without strain and with an older build. At the charge 0 the start is instead a lower state that another HSE06 run had found. HSE06 relaxed the atoms to 0.005 eV/Å without strain, and to 0.01 at each strain of the series. DD-r²SCAN and r²SCAN each moved the atoms again, without strain. Each method has its own lattice and elastic constants, and its cutoff's middle is 510 eV in HSE06, 570 eV in DD-r²SCAN and 570 eV in r²SCAN. DD-r²SCAN is a dielectric-dependent global hybrid on r²SCAN, whose 20.5% of exact exchange is the inverse of r²SCAN's optical permittivity. Each relaxed cell was searched for lower electronic states. A strained one starts from the unstrained structure and magnetic order, so another form may come lower under strain. Dipoles come from the stress less the perfect supercell's, averaged over the defect's own symmetry. Charged formation energies have Kumagai and Oba's correction, with r²SCAN's static permittivity and its slope in the strain. Their dipoles take the band edge's own slope, in place of the program's estimated offset.", "known_error": "Against measurements, and as a share of their mean size, HSE06 missed the volumes of 12 dopants in Si, Ge, GaAs and diamond by 20% on average, the pressure shifts of 16 levels in Si, Ge, GaAs and InP by 19%, and the traceless dipoles of 6 defects in Si and diamond by 26%, with every clear sign right. Most of those levels' shifts are largely the band's own. No other host was checked, and so no oxide or nitride.", "definitions": "Strain and stress are positive in tension. The conventional cell's a lies along x and its b in the plane of x and y, and tensors are listed as xx, yy, zz, yz, xz and xy. The elastic dipole is minus the formation energy's slope in the strain, with the atoms' chemical potentials fixed. The relaxation volume is that energy's slope in the pressure, where 1 Å³ is 6.24 meV/GPa. It's the crystal's change of volume at a fixed number of sites. An atom's listed neighbours are only its nearest, and may leave out bonds that are over about a tenth longer. A charged defect's values depend on where its electrons go, and have the Fermi level tied to the valence band's top unless they name the conduction band. Where a strain splits either edge, dipoles and slopes take its mean, while the series takes the highest valence state and the lowest conduction one. Under biaxial strain the crystal is a film on the named plane with a free face, and under uniaxial stress a bar along the named direction with free sides, both by linear elasticity. The values hold only for the printed form and its copies under the host's symmetry. Any form on an unlike site or along an unlike bond wasn't strained, though it can lie close in energy and have slopes of the other sign.", "notes": ["At the charge -2: In the search this pair lay above its separated parts at every Fermi level, so it isn't bound, and would last only while they can't move.", "By the search and further runs it can also take the charge +1 and +2, at which it wasn't strained."], "host_crystal": {"space_group": "Pc", "a_b_c_Å": {"HSE06": [5.256, 5.046, 5.072], "DD-r²SCAN": [5.242, 5.034, 5.059], "r²SCAN": [5.265, 5.051, 5.078]}, "β_in_HSE06_degrees": 90.2, "volume_per_atom_Å3": {"HSE06": 11.21, "DD-r²SCAN": 11.13, "r²SCAN": 11.25}, "bulk_modulus_GPa": {"HSE06": 215, "DD-r²SCAN": 227, "r²SCAN": 214}, "elastic_constants_in_HSE06_GPa": {"C11": 370, "C12": 141, "C13": 105, "C22": 415, "C23": 132, "C25": 3, "C33": 406, "C35": 3, "C44": 95, "C46": -2, "C55": 88, "C66": 130}, "band_gap_eV": {"HSE06": 5.63, "DD-r²SCAN": 6.36, "r²SCAN": 4.47}, "gap_under_pressure_meV_per_GPa": {"HSE06": 10.9, "DD-r²SCAN": 13.5, "r²SCAN": 13.0}, "dipole_to_add_per_unit_charge_for_the_conduction_band_in_HSE06_eV": [-0.3, 3.6, 4.3, 0.0, 0.6, 0.0]}, "states": [{"charge": 0, "net_spin_μB": 0, "structure_in_HSE06": {"point_group_within_0.1_Å": "1", "in_words": "One Sc has 6 O at 2.09 to 2.19 Å and 1 O at 2.39 Å, and lies on a site of Hf, which in the perfect crystal has 7 neighbours at a mean 2.15 Å. One Y has 7 O at 2.14 to 2.44 Å, and lies on a site of Zr, which in the perfect crystal has 7 neighbours at a mean 2.16 Å. The host's other largest moves are O by 0.81 Å and O by 0.48 Å.", "nearest_atoms_Å": ["Y -0.17 -1.39 -1.30", "Sc 0.17 1.39 1.30", "O -1.31 2.26 2.50", "O 1.66 0.15 0.42", "O 1.22 2.67 -0.03", "O 1.36 2.65 2.52", "O 0.70 0.37 -2.14", "O 0.64 0.27 3.07", "O -1.19 -0.15 0.54", "O 1.21 -2.49 0.03", "O -1.98 -0.35 -2.16", "O -1.32 -2.85 -2.60", "O 1.42 -2.48 -2.61", "O -1.46 -2.81 0.05", "O -1.49 2.37 -0.11", "O -2.61 0.16 0.45"]}, "Bader_charges_and_volumes_in_HSE06": "Sc +2.18 e and 8.2 Å³; Y +2.28 e and 11.6 Å³; the perfect host's Hf +2.78 e and 9.7 Å³; the perfect host's O -1.38 e and 11.9 Å³; the perfect host's Zr +2.74 e and 9.8 Å³", "elastic_dipole_eV": {"HSE06": [6.2, 18.4, 18.0, -4.1, -3.6, -0.9], "DD-r²SCAN": [6.3, 19.1, 18.7, -4.4, -3.8, -0.8], "r²SCAN": [6.0, 18.4, 18.0, -4.0, -3.7, -0.7]}, "relaxation_volume_Å3": {"HSE06": 10.2, "DD-r²SCAN": 10.2, "r²SCAN": 10.3}, "slopes_of_the_formation_energy": {"meV_per_%_of_biaxial_strain": {"(0 0 1)": {"HSE06": -141, "DD-r²SCAN": -142, "r²SCAN": -136}}, "meV_per_%_of_strain_under_uniaxial_stress": {"[1 0 0]": {"HSE06": 21, "DD-r²SCAN": 28, "r²SCAN": 27}}}}, {"charge": -2, "net_spin_μB": 0, "structure_in_HSE06": {"point_group_within_0.1_Å": "1", "in_words": "One Y has 7 O at 2.15 to 2.34 Å, and lies on a site of Zr, which in the perfect crystal has 7 neighbours at a mean 2.16 Å. One Sc has 7 O at 2.07 to 2.35 Å, and lies on a site of Hf, which in the perfect crystal has 7 neighbours at a mean 2.15 Å.", "nearest_atoms_Å": ["Sc 1.47 -0.01 -1.26", "Y -1.47 0.01 1.26", "O 0.55 1.68 -2.05", "O 0.12 -1.08 -0.06", "O 1.99 0.99 0.57", "O -0.61 1.82 0.48", "O 3.21 1.02 -2.04", "O 2.53 -1.41 -2.56", "O -0.05 -1.06 2.58", "O 2.73 -1.38 0.00", "O -3.34 1.03 0.46", "O -2.64 -1.45 -0.07", "O -2.11 1.02 3.21", "O -0.16 -1.05 -2.59", "O -2.79 -1.41 2.57"]}, "Bader_charges_and_volumes_in_HSE06": "Y +2.27 e and 11.4 Å³; Sc +2.18 e and 8.3 Å³", "elastic_dipole_eV": {"HSE06": [5.2, 14.9, 13.0, -1.4, -0.7, 0.4], "DD-r²SCAN": [5.8, 15.6, 13.6, -1.4, -0.9, 0.3], "r²SCAN": [5.2, 14.5, 13.0, -1.4, -0.8, 0.3]}, "relaxation_volume_Å3": {"HSE06": 7.9, "DD-r²SCAN": 8.1, "r²SCAN": 7.9}, "relaxation_volume_with_the_Fermi_level_at_the_conduction_band_Å3": {"HSE06": 4.4, "DD-r²SCAN": 3.7, "r²SCAN": 3.8}, "slopes_of_the_formation_energy": {"meV_per_%_of_biaxial_strain": {"(0 0 1)": {"HSE06": -125, "DD-r²SCAN": -132, "r²SCAN": -119}}, "meV_per_%_of_strain_under_uniaxial_stress": {"[1 0 0]": {"HSE06": 13, "DD-r²SCAN": 13, "r²SCAN": 15}}}}], "levels": [{"transition": "(0/-2)", "notes": ["These charges' lowest forms are different centres, on unlike sites, along unlike axes or with their parts exchanged. So this level and its shifts hold only if the defect can move from one to the other."], "above_the_valence_band_eV": {"HSE06": 1.2, "DD-r²SCAN": 1.45, "r²SCAN": 0.35}, "growth_of_its_distance_from_the_valence_band_meV_per_GPa": {"HSE06": -7, "DD-r²SCAN": -7, "r²SCAN": -7}, "growth_of_its_distance_from_the_conduction_band_meV_per_GPa": {"HSE06": 18, "DD-r²SCAN": 20, "r²SCAN": 20}}], "agreement_of_the_methods": "Each of the defect's volumes and slopes has 3 methods. Of the 9 that aren't close to zero, they agree on every sign, and their range is a median 10% of the largest size. They agree on the order of the charges' volumes.", "series_in_HSE06": {"hydrostatic_pressure": {"volume_change_%": [-1.5, 0.0, 1.5], "pressure_GPa": [3.38, 0.0, -3.06], "band_gap_eV": [5.668, 5.627, 5.598], "charge_0": {"change_in_formation_energy_meV": [207, 0, -204], "mean_distance_from_Sc_to_its_6_nearest_O_Å": [2.127, 2.135, 2.141], "mean_distance_from_Y_to_its_6_nearest_O_Å": [2.247, 2.261, 2.274]}, "charge_-2": {"change_in_formation_energy_meV": [165, 0, -154], "mean_distance_from_Y_to_its_7_nearest_O_Å": [2.258, 2.27, 2.283], "mean_distance_from_Sc_to_its_6_nearest_O_Å": [2.146, 2.154, 2.162]}, "(0/-2)_between_different_centres_above_the_valence_band_eV": [1.18, 1.201, 1.226]}, "biaxial_strain_on_(0 0 1)": {"strain_%": [-2.0, -1.0, 0.0, 1.0, 2.0], "stress_GPa": [-10.21, -4.89, 0.0, 4.36, 8.01], "volume_change_per_unit_strain": 1.42, "band_gap_eV": [5.648, 5.638, 5.627, 5.625, 5.643], "rise_of_the_valence_top_beyond_its_mean_slope_meV": [0, -1, 0, -4, -19], "charge_0": {"change_in_formation_energy_meV": [267, 138, 0, -141, -276], "mean_distance_from_Sc_to_its_6_nearest_O_Å": [2.121, 2.128, 2.135, 2.14, 2.144], "mean_distance_from_Y_to_its_6_nearest_O_Å": [2.235, 2.248, 2.261, 2.274, 2.288]}, "charge_-2": {"change_in_formation_energy_meV": [237, 124, 0, -122, -228], "mean_distance_from_Y_to_its_7_nearest_O_Å": [2.248, 2.259, 2.27, 2.282, 2.295], "mean_distance_from_Sc_to_its_6_nearest_O_Å": [2.14, 2.147, 2.154, 2.16, 2.163]}, "(0/-2)_between_different_centres_above_the_valence_band_eV": [1.186, 1.194, 1.201, 1.211, 1.225]}, "uniaxial_stress_along_[1 0 0]": {"strain_%": [-1.0, 0.0, 1.0], "stress_GPa": [-3.24, 0.0, 2.98], "volume_change_per_unit_strain": 0.55, "band_gap_eV": [5.607, 5.627, 5.648], "charge_0": {"change_in_formation_energy_meV": [-24, 0, 19], "mean_distance_from_Sc_to_its_6_nearest_O_Å": [2.133, 2.135, 2.135], "mean_distance_from_Y_to_its_6_nearest_O_Å": [2.258, 2.261, 2.264]}, "charge_-2": {"change_in_formation_energy_meV": [-15, 0, 13], "mean_distance_from_Y_to_its_7_nearest_O_Å": [2.266, 2.27, 2.274], "mean_distance_from_Sc_to_its_6_nearest_O_Å": [2.154, 2.154, 2.154]}, "(0/-2)_between_different_centres_above_the_valence_band_eV": [1.206, 1.201, 1.199]}}, "run_times": ["HSE06 relaxation and search for lower states of the perfect supercell, in the DFT code (144 atoms): 38 s on one H100.", "HSE06 relaxation and search for lower states, in the DFT code, 2 runs (144 atoms): 42 to 45 s each on one H100.", "HSE06 relaxations and searches for lower states under strain of the perfect supercell, in the DFT code, 2 runs (144 atoms): 71 to 140 s each on one H200.", "HSE06 relaxations and searches for lower states under strain of the perfect supercell, in the DFT code (144 atoms): 72 s on one H100.", "HSE06 relaxations and searches for lower states under strain, in the DFT code, 2 runs (144 atoms): 269 to 327 s each on one H100.", "DD-r²SCAN relaxation and search for lower states of the perfect supercell, in the DFT code (144 atoms): 51 s on one H100.", "DD-r²SCAN relaxation and search for lower states, in the DFT code, 2 runs (144 atoms): 57 to 58 s each on one H100.", "r²SCAN relaxation and search for lower states of the perfect supercell, in the DFT code (144 atoms): 185 s on 8 vCPUs (AMD EPYC).", "r²SCAN relaxation and search for lower states, in the DFT code, 2 runs (144 atoms): 300 to 442 s each on 8 vCPUs (AMD EPYC 9755)."]}